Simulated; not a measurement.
{"formula": "Sr2Y2Sn2O", "space_group": "I4/mmm", "property": "plasma frequency and Fermi velocity", "method": {"name": "r²SCAN", "program": "The DFT code and BoltzTraP2 26.3.1", "known_error": "In our tests on 28 metals, its plasma frequencies missed the measured ones by 13% in the median and were mostly too high, most of all in the magnets Fe and FeSn, at 1.7 and 2.6 times the measured."}, "notes": ["BoltzTraP2 interpolated the bands from 1635 irreducible k-points. The sums over the Fermi surface are at 300 K, without spin–orbit coupling. The plasma frequency is Drude's, unscreened. All electrons are taken to have one mean free path λ, which isn't calculated. Correlations that make electrons heavier are left out."], "caution": "Some of these results are doubtful; see the notes after them.", "structure": {"cell": {"a": 4.763, "c": 17.395}, "sites": [["Sr", "4e", 0, 0, 0.1721], ["Y", "4c", 0, 0.5, 0], ["Sn", "4e", 0, 0, 0.3738], ["O", "2a", 0, 0, 0]], "relaxed_in": "r²SCAN", "starting_structure": "a guess, made by putting other elements into another crystal's structure, and relaxing or resizing it with learned potentials"}, "values": {"plasma_frequency_eV": 1.03, "rms_fermi_velocity_1e5_m_per_s": 4.57, "resistivity_times_mean_free_path_1e-16_ohm_m2": 244, "lowest_plasma_frequency_eV": 0.31, "highest_plasma_frequency_eV": 1.25, "resistivity_times_mean_free_path_along_best_axis_1e-16_ohm_m2": 174, "resistivity_times_mean_free_path_along_worst_axis_1e-16_ohm_m2": null}, "ground_state": {"method": "r²SCAN", "program": "dft", "energy_above_hull_meV_per_atom": 0, "magnetic_order": "none"}, "notes_on_the_results": {"notes": ["The plasma frequency is 1.25 eV in the ab plane and 0.31 along c, with a root mean square of 1.03. On their own k-mesh, these sums have 0.055 states per eV and atom at the Fermi level.", "The resistivity times λ is 174 × 10⁻¹⁶ Ω m² in the ab plane and 1300 along c, with a harmonic mean of 244. A product of over 999 isn't given as a value, since it is only rough, and the k-mesh's noise can make it far too low.", "In this method it has few carriers, whose number rests on a slight overlap of the bands, so these figures are only rough.", "The remaining notes are on the crystal's structure and ground state.", "The ground state's bands, in r²SCAN, touch or overlap only slightly, and that functional can close a real gap."]}, "run_times": {"this_property": ["r²SCAN single point with band energies, 2 runs (7 atoms, 243 k-points): 16 s (bands at 46 k-points) and 24 s (bands at 108 k-points) on 4 vCPUs (AMD EPYC).", "r²SCAN single point with band energies, 7 runs (7 atoms, 243 k-points): from 8 s (bands at 320 k-points) to 32 s (bands at 1,635 k-points) on 16 vCPUs (AMD EPYC), summing to 94 s.", "BoltzTraP2, band interpolation and Boltzmann transport, 5 runs (7 atoms, 5 bands): from 2 s (46 irreducible k-points) to 16 s (1,635 irreducible k-points) on 4 vCPUs (Intel Xeon), summing to 28 s.", "Together these used 30 vCPU-minutes."]}}